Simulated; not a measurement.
{"series": "Wet etching by HF with H₃O⁺, with 3 further water molecules: SiR with three bridges to the cage Si₄O₆", "what_changes": "the group R on the centre", "about": "These values are gathered from the members' own records, and the series may have further members that aren't given here. A pair of members is compared in the methods that have both. The methods disagree on it if two put it in opposite orders, each by more than any stated margin, and it's otherwise too close to tell if one is within that margin. Signs are counted likewise. A percentage is null where the mean size is within the margin. Agreement between methods doesn't show that they're right.", "quantities": [{"quantity": "the free-energy barrier at 25 °C, in kJ/mol, as the largest rise from the separate reactants, their complex or an intermediate", "methods_and_checks": ["Each cluster is a free molecule, whose name gives the bond that breaks after a dash, or as atoms 1 and 2 of its SMILES, and one step's rate isn't a film's etch rate. The functionals' values are def2-TZVPD single points by PySCF 2.15.1, in SMD water unless another continuum is named, on B3LYP-D4's structures, which a learned potential proposed, and with B3LYP-D4's vibrations. Any CCSD(T) is Psi4 1.11's DLPNO, with MP2's correction to the basis limit and ωB97M-V's solvation. The separate reactants are the cluster alone, and the etchant with its waters, each at 1 mol/L but for water, which is pure. Every method's barrier is along the path whose top is the lowest found by ωB97M-V, though it may start from a minimum beside that path, and every method's highest free energy is on that same path, which needn't be the lowest by the other methods. These calculations missed their check against measurements. ωB97M-V's barriers are 13 kJ/mol (17%) off on average for molecules in water, and order 49 of 53 clearly different pairs rightly, but its differences are about as far off as the measured ones are large. Against films' etch rates it's 27 kJ/mol (30%) off for Si, Ge and their compounds, and 44 (54%) too low for metals' oxides. It orders only 24 of 35 clear pairs of films rightly, and wrongly makes nitride faster than silica in dilute HF, and Ge slower than Si in H₂O₂.", "The etchant's parts start together, and the cost of bringing them together from a dilute bath is left out."], "members": [{"member": "Si(OH)–O at a corner of the cage Si₄O₆, whose other corners bear H", "note": "Associative. Its zero leaves out the coming together of HF and H₃O⁺ from a dilute bath, whose free energy is +21 kJ/mol by ωB97M-V at 1 mol/L, from three waters round each.", "ωB97M-V": 48.6, "PBE0-D3(BJ)": 50.0, "r²SCAN-D4": 44.4, "LC-ωPBE-D3(BJ)": 50.4, "ωB97M-V in C-PCM": 64.0}, {"member": "SiF–O at a corner of the cage Si₄O₆, whose other corners bear H", "note": "Associative. Its zero leaves out the coming together of HF and H₃O⁺ from a dilute bath, whose free energy is +21 kJ/mol by ωB97M-V at 1 mol/L, from three waters round each.", "ωB97M-V": 47.7, "PBE0-D3(BJ)": 49.2, "r²SCAN-D4": 43.2, "LC-ωPBE-D3(BJ)": 50.0, "ωB97M-V in C-PCM": 59.6}, {"member": "SiH–O at a corner of the cage Si₄O₆, whose other corners bear H", "note": "Associative. Its zero leaves out the coming together of HF and H₃O⁺ from a dilute bath, whose free energy is +21 kJ/mol by ωB97M-V at 1 mol/L, from three waters round each.", "ωB97M-V": 45.3, "PBE0-D3(BJ)": 45.4, "r²SCAN-D4": 41.4, "LC-ωPBE-D3(BJ)": 46.2, "ωB97M-V in C-PCM": 59.7}, {"member": "Si(CH₃)–O at a corner of the cage Si₄O₆, whose other corners bear H", "note": "Associative. Its zero leaves out the coming together of HF and H₃O⁺ from a dilute bath, whose free energy is +21 kJ/mol by ωB97M-V at 1 mol/L, from three waters round each.", "ωB97M-V": 75.0, "PBE0-D3(BJ)": 75.8, "r²SCAN-D4": 71.5, "LC-ωPBE-D3(BJ)": 76.4, "ωB97M-V in C-PCM": 92.8}], "agreement": {"margin": 4.0, "all methods": {"on_each_member's_sign": {"agree": 4, "disagree": 0}, "on_each_pair's_order": {"agree": 3, "disagree": 0, "too_close_to_tell": 3}}, "PBE0-D3(BJ) against ωB97M-V": {"on_each_member's_sign": {"agree": 4, "disagree": 0}, "on_each_pair's_order": {"agree": 3, "disagree": 0, "too_close_to_tell": 3}, "mean_difference": 0.95, "mean_absolute_difference_as_percent_of_the_mean_size": 1.8, "mean_absolute_difference_in_changes_between_members_as_percent_of_their_mean_size": 5.3}, "r²SCAN-D4 against ωB97M-V": {"on_each_member's_sign": {"agree": 4, "disagree": 0}, "on_each_pair's_order": {"agree": 3, "disagree": 0, "too_close_to_tell": 3}, "mean_difference": -4.03, "mean_absolute_difference_as_percent_of_the_mean_size": 7.4, "mean_absolute_difference_in_changes_between_members_as_percent_of_their_mean_size": 3.7}, "LC-ωPBE-D3(BJ) against ωB97M-V": {"on_each_member's_sign": {"agree": 4, "disagree": 0}, "on_each_pair's_order": {"agree": 3, "disagree": 0, "too_close_to_tell": 3}, "mean_difference": 1.6, "mean_absolute_difference_as_percent_of_the_mean_size": 3.0, "mean_absolute_difference_in_changes_between_members_as_percent_of_their_mean_size": 5.1}, "ωB97M-V in C-PCM against ωB97M-V": {"on_each_member's_sign": {"agree": 4, "disagree": 0}, "on_each_pair's_order": {"agree": 3, "disagree": 0, "too_close_to_tell": 3}, "mean_difference": 14.9, "mean_absolute_difference_as_percent_of_the_mean_size": 27.5, "mean_absolute_difference_in_changes_between_members_as_percent_of_their_mean_size": 20.8}}}, {"quantity": "the path's highest free energy above the separate reactants at 25 °C, in kJ/mol", "methods_and_checks": ["Each cluster is a free molecule, whose name gives the bond that breaks after a dash, or as atoms 1 and 2 of its SMILES, and one step's rate isn't a film's etch rate. The functionals' values are def2-TZVPD single points by PySCF 2.15.1, in SMD water unless another continuum is named, on B3LYP-D4's structures, which a learned potential proposed, and with B3LYP-D4's vibrations. Any CCSD(T) is Psi4 1.11's DLPNO, with MP2's correction to the basis limit and ωB97M-V's solvation. The separate reactants are the cluster alone, and the etchant with its waters, each at 1 mol/L but for water, which is pure. Every method's barrier is along the path whose top is the lowest found by ωB97M-V, though it may start from a minimum beside that path, and every method's highest free energy is on that same path, which needn't be the lowest by the other methods. These calculations missed their check against measurements. ωB97M-V's barriers are 13 kJ/mol (17%) off on average for molecules in water, and order 49 of 53 clearly different pairs rightly, but its differences are about as far off as the measured ones are large. Against films' etch rates it's 27 kJ/mol (30%) off for Si, Ge and their compounds, and 44 (54%) too low for metals' oxides. It orders only 24 of 35 clear pairs of films rightly, and wrongly makes nitride faster than silica in dilute HF, and Ge slower than Si in H₂O₂.", "The etchant's parts start together, and the cost of bringing them together from a dilute bath is left out."], "members": [{"member": "Si(OH)–O at a corner of the cage Si₄O₆, whose other corners bear H", "ωB97M-V": 48.6, "PBE0-D3(BJ)": 50.0, "r²SCAN-D4": 44.4, "LC-ωPBE-D3(BJ)": 50.4, "ωB97M-V in C-PCM": 64.0}, {"member": "SiF–O at a corner of the cage Si₄O₆, whose other corners bear H", "ωB97M-V": 47.7, "PBE0-D3(BJ)": 49.2, "r²SCAN-D4": 43.2, "LC-ωPBE-D3(BJ)": 50.0, "ωB97M-V in C-PCM": 59.6}, {"member": "SiH–O at a corner of the cage Si₄O₆, whose other corners bear H", "ωB97M-V": 45.3, "PBE0-D3(BJ)": 45.4, "r²SCAN-D4": 41.4, "LC-ωPBE-D3(BJ)": 46.2, "ωB97M-V in C-PCM": 59.7}, {"member": "Si(CH₃)–O at a corner of the cage Si₄O₆, whose other corners bear H", "ωB97M-V": 75.0, "PBE0-D3(BJ)": 75.8, "r²SCAN-D4": 71.5, "LC-ωPBE-D3(BJ)": 76.4, "ωB97M-V in C-PCM": 92.8}], "agreement": {"margin": 4.0, "all methods": {"on_each_member's_sign": {"agree": 4, "disagree": 0}, "on_each_pair's_order": {"agree": 3, "disagree": 0, "too_close_to_tell": 3}}, "PBE0-D3(BJ) against ωB97M-V": {"on_each_member's_sign": {"agree": 4, "disagree": 0}, "on_each_pair's_order": {"agree": 3, "disagree": 0, "too_close_to_tell": 3}, "mean_difference": 0.95, "mean_absolute_difference_as_percent_of_the_mean_size": 1.8, "mean_absolute_difference_in_changes_between_members_as_percent_of_their_mean_size": 5.3}, "r²SCAN-D4 against ωB97M-V": {"on_each_member's_sign": {"agree": 4, "disagree": 0}, "on_each_pair's_order": {"agree": 3, "disagree": 0, "too_close_to_tell": 3}, "mean_difference": -4.03, "mean_absolute_difference_as_percent_of_the_mean_size": 7.4, "mean_absolute_difference_in_changes_between_members_as_percent_of_their_mean_size": 3.7}, "LC-ωPBE-D3(BJ) against ωB97M-V": {"on_each_member's_sign": {"agree": 4, "disagree": 0}, "on_each_pair's_order": {"agree": 3, "disagree": 0, "too_close_to_tell": 3}, "mean_difference": 1.6, "mean_absolute_difference_as_percent_of_the_mean_size": 3.0, "mean_absolute_difference_in_changes_between_members_as_percent_of_their_mean_size": 5.1}, "ωB97M-V in C-PCM against ωB97M-V": {"on_each_member's_sign": {"agree": 4, "disagree": 0}, "on_each_pair's_order": {"agree": 3, "disagree": 0, "too_close_to_tell": 3}, "mean_difference": 14.9, "mean_absolute_difference_as_percent_of_the_mean_size": 27.5, "mean_absolute_difference_in_changes_between_members_as_percent_of_their_mean_size": 20.8}}}]}